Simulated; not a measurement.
{"formula": "Fr2Tl2Pb", "space_group": "C2/c", "property": "electric field gradients and quadrupole couplings", "method": {"name": "r²SCAN", "program": "dft", "known_error": "In our tests on 74 crystals, 83 quadrupole couplings of various elements lay typically 10% from the measured ones, and within 25% four times in five, though small ones can be far off."}, "notes": ["The gradients are for atoms at rest. Vzz is the tensor's principal value of largest size.", "Spin–orbit coupling is left out, which can move the gradients at and beside Tl and Pb. In our tests it moved some heavy elements' by next to nothing, and Bi's in Bi₂Se₃ by over half.", "The remaining notes are on the crystal's structure and ground state.", "Nearly all the compounds of Fr from which the hull is built are copies of like elements' compounds, so a missing competing phase is likelier than usual."], "caution": "Some of these results are doubtful; see the notes after them.", "structure": {"cell": {"a": 13.334, "b": 8.612, "c": 8.775, "beta": 109.24}, "sites": [["Fr", "8f", 0.177, 0.0555, 0.1548], ["Tl", "8f", 0.0644, 0.3692, 0.4374], ["Pb", "4e", 0, 0.6925, 0.25]], "relaxed_in": "r²SCAN", "starting_structure": "a guess, made by putting other elements into another crystal's structure, with its cell estimated from like compounds, by learned potentials and a fit to DFT's volumes"}, "values": {"sites": {"Fr": {"Vzz_1e21_V_per_m2": 11.8, "asymmetry": 0.42}, "Tl": {"Vzz_1e21_V_per_m2": 34.8, "asymmetry": 0.26}, "Pb": {"Vzz_1e21_V_per_m2": 23.3, "asymmetry": 0.35}}}, "ground_state": {"method": "r²SCAN", "program": "dft", "energy_above_hull_meV_per_atom": 30, "magnetic_order": "none"}, "notes_on_the_results": {"notes": ["At Tl and Pb, a coarser mesh of k-points may change the gradient by up to a quarter, or by 0.04 × 10²¹ V/m² where it is small.", "We haven't compared a gradient at Fr, Tl and Pb with measurement, so the known error doesn't cover it."]}, "run_times": {"this_property": ["r²SCAN single point with electric field gradients, 2 runs (10 atoms): 88 s (968 k-points) and 2.2 min (432 k-points) on 16 vCPUs (Intel Xeon)."]}}